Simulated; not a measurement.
{"formula": "Na4MgTeO6", "space_group": "C2", "property": "Bader charges", "method": {"name": "r²SCAN, with Bader's analysis of the density", "program": "our DFT code", "known_error": "In our tests on over 100 crystals, our DFT code's and VASP's mean charges of an element differed by 0.01 e in the median, and by about 0.3 e at most, in perchlorates, where our DFT code's match a calculation with all the electrons."}, "notes": ["A Bader charge is not an oxidation state: in a salt it's usually smaller, and in an alloy it also counts how the atoms share the space.", "Our own script averages the atoms' charges, and gives any maximum of the density on a bond between two like atoms of a non-metal or metalloid to those atoms.", "The values leave out spin–orbit coupling.", "The remaining notes are on the crystal's structure and ground state.", "The gap in r²SCAN is typically 20 to 30% too narrow, by our tests."], "values": {"mean_charges_e": {"Na": 0.86, "Mg": 1.75, "Te": 3.32, "O": -1.42}, "mean_basin_volumes_Å3": {"Na": 7.8, "Mg": 4.8, "Te": 8.8, "O": 15.4}}, "structure": {"cell": {"a": 5.449, "b": 9.397, "c": 5.67, "beta": 109.25}, "sites": [["Na", "2a", 0, 0, 0], ["Na", "2a", 0, 0.3177, 0], ["Na", "2a", 0, 0.6637, 0], ["Na", "2b", 0, 0.1597, 0.5], ["Mg", "2b", 0, 0.8273, 0.5], ["Te", "2b", 0, 0.4927, 0.5], ["O", "4c", 0.2001, 0.6477, 0.7077], ["O", "4c", 0.225, 0.4811, 0.296], ["O", "4c", 0.2361, 0.351, 0.709]], "relaxed_in": "r²SCAN", "starting_structure": "a guess, made by putting other elements into another crystal's structure, and relaxing or resizing it with learned potentials"}, "ground_state": {"method": "r²SCAN", "program": "our DFT code", "energy_above_hull_meV_per_atom": 0, "magnetic_order": "none"}, "run_times": {"this_property": ["Our DFT code, r²SCAN single point with Bader charges (12 atoms, 256 k-points): 26 s on 4 vCPUs (AMD EPYC)."]}}